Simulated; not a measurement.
{"series": "Adsorption of the compounds MF3 on amorphous SiO₂ with 4.1 Si–CH₃ per nm²", "what_changes": "the central atom M", "about": "These values are gathered from the members' own records, and the series may have further members that aren't given here. A pair of members is compared in the methods that have both. The methods disagree on it if two put it in opposite orders, each by more than any stated margin, and it's otherwise too close to tell if one is within that margin. Signs are counted likewise. A percentage is null where the mean size is within the margin. Agreement between methods doesn't show that they're right.", "quantities": [{"quantity": "adsorption energy, in eV", "methods_and_checks": ["Plane-wave PAW DFT, with one adsorbate in a periodic slab's cell. A learned potential proposed the poses, r²SCAN+rVV10 relaxed the best, and the other functionals took its lowest structure, which they relaxed again on metals and left as it was elsewhere, so another form may be lower in them. Each value is for the lowest structure found in which the adsorbate stays whole, counted from the clean slab and the free adsorbate, and is negative for binding. A member that reacted in every start, or in effect in its lowest structure, is missing. Reactions weren't searched for and no barrier was calculated, so a member with no remark on a lower product may be only metastable too. Members can also differ in their cell, as each one's coverage shows, and unlike surfaces in their slab's thickness and in how fully they're ended."], "members": [{"member": "BF3", "note": "0.7 per nm²; no bond to the surface, reaching below the outermost atoms; the search also met a lower product of a reaction, at -0.86 eV in r²SCAN+rVV10; its class is unchecked against measurements", "r²SCAN+rVV10": -0.45, "rev-vdW-DF2": -0.3, "RPBE-D3": -0.2, "HSE06-D3": -0.31, "ωB97M-V": -0.43}, {"member": "NF3", "note": "0.7 per nm²; no bond to the surface, reaching below the outermost atoms; the search also met a lower product of a reaction, at -3.46 eV in r²SCAN+rVV10; its class is unchecked against measurements", "r²SCAN+rVV10": -0.34, "rev-vdW-DF2": -0.24, "RPBE-D3": -0.1, "HSE06-D3": -0.2, "ωB97M-V": -0.32}, {"member": "ClF3", "note": "0.7 per nm²; no bond to the surface, reaching below the outermost atoms; the search also met a lower product of a reaction, at -5.96 eV in r²SCAN+rVV10; its class is unchecked against measurements", "r²SCAN+rVV10": -0.52, "rev-vdW-DF2": -0.48, "RPBE-D3": -0.41, "HSE06-D3": -0.43, "ωB97M-V": -0.47}], "agreement": {"margin": 0.05, "all methods": {"on_each_member's_sign": {"agree": 3, "disagree": 0}, "on_each_pair's_order": {"agree": 2, "disagree": 0, "too_close_to_tell": 1}}, "rev-vdW-DF2 against r²SCAN+rVV10": {"on_each_member's_sign": {"agree": 3, "disagree": 0}, "on_each_pair's_order": {"agree": 3, "disagree": 0}, "mean_difference": 0.0967, "mean_absolute_difference_as_percent_of_the_mean_size": 22.1, "mean_absolute_difference_in_changes_between_members_as_percent_of_their_mean_size": 61.1}, "RPBE-D3 against r²SCAN+rVV10": {"on_each_member's_sign": {"agree": 3, "disagree": 0}, "on_each_pair's_order": {"agree": 3, "disagree": 0}, "mean_difference": 0.2, "mean_absolute_difference_as_percent_of_the_mean_size": 45.8, "mean_absolute_difference_in_changes_between_members_as_percent_of_their_mean_size": 77.8}, "HSE06-D3 against r²SCAN+rVV10": {"on_each_member's_sign": {"agree": 3, "disagree": 0}, "on_each_pair's_order": {"agree": 3, "disagree": 0}, "mean_difference": 0.123, "mean_absolute_difference_as_percent_of_the_mean_size": 28.2, "mean_absolute_difference_in_changes_between_members_as_percent_of_their_mean_size": 27.8}, "ωB97M-V against r²SCAN+rVV10": {"on_each_member's_sign": {"agree": 3, "disagree": 0}, "on_each_pair's_order": {"agree": 2, "disagree": 0, "too_close_to_tell": 1}, "mean_difference": 0.03, "mean_absolute_difference_as_percent_of_the_mean_size": 6.9, "mean_absolute_difference_in_changes_between_members_as_percent_of_their_mean_size": 16.7}}}]}